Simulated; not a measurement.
{"formula": "Ti2V2Al", "space_group": "I4/mmm", "property": "orbital make-up of the electronic states", "method": {"name": "r²SCAN, with Löwdin's projections of the states", "program": "our DFT code", "known_error": "In our tests on 61 crystals, our DFT code and VASP agreed within 0.05 eV on a centre and 1 point on a share nine times in ten, but another choice of orbitals often changes a share by 10 to 60% of itself, and typically moves a centre by 0.1 eV, or by 0.3 for an early metal's d and 0.7 for a metal's p."}, "notes": ["Our DFT code projects the states on free atoms' orbitals, made orthogonal by Löwdin's method, and our own script averages over energy, so counts and shares are approximate.", "A shell's centre is the mean energy of the middle 80% of its filled states, over all its element's atoms, and its marks are the means around their 10% and 90% points. Its count includes its share of the bonds, so a formally empty shell has one too.", "Energies are from the Fermi level, and states are counted down to −17 eV. A shell may have gaps between its marks, so its centre is a mean and needn't be a level. Weight in a distant band can pull a mark far out, and the centre too.", "Densities of states are of both spins, and are converged to about 5%, except beside narrow peaks and in dips. Those at the Fermi level are averaged over about 0.1 eV, so beside a steep edge they take in its tail.", "The rest of the states lies in shells that aren't named, such as most elements' outer s, or in no orbital, as between the atoms. Most metals' empty p shells aren't projected on, so their neighbours' counts and shares take in part of that weight.", "The remaining notes are on the crystal's structure and ground state.", "r²SCAN can give a metal moments that are too large, or that the real one lacks, and can choose the wrong order."], "caution": "The crystal's structure or ground state is in some doubt; see the notes after the results.", "structure": {"cell": {"a": 3.144, "c": 15.578}, "sites": [["Ti", "4e", 0, 0, 0.3928], ["V", "4e", 0, 0, 0.2052], ["Al", "2a", 0, 0, 0]], "relaxed_in": "r²SCAN", "starting_structure": "a guess, made by putting other elements into another crystal's structure, and relaxing or resizing it with learned potentials"}, "values": {"filled_shells": {"Ti 3d": {"electrons_per_atom": 3.0, "centre_eV": -1.53, "lower_mark_eV": -3.4, "upper_mark_eV": -0.3}, "V 3d": {"electrons_per_atom": 3.9, "centre_eV": -1.5, "lower_mark_eV": -2.7, "upper_mark_eV": -0.4}, "Al 3p": {"electrons_per_atom": 2.6, "centre_eV": -2.73, "lower_mark_eV": -5.8, "upper_mark_eV": -0.7}}, "states_at_the_fermi_level_per_eV_per_atom": 0.83, "mean_states_per_eV_per_atom_in_ranges_from_the_fermi_level": {"−1.5 to 0 eV": 1.2, "−0.3 to 0 eV": 0.89, "0 to 0.3 eV": 0.96, "0 to 1.5 eV": 1.08}, "shares_at_the_fermi_level_percent": {"Ti 3d": 44, "V 3d": 43, "Al 3p": 5, "the rest": 8}, "states_at_the_fermi_level_per_eV_per_atom_of_its_element": {"Ti 3d": 0.91, "V 3d": 0.89, "Al 3p": 0.22}}, "ground_state": {"method": "r²SCAN", "program": "our DFT code", "energy_above_hull_meV_per_atom": 40, "magnetic_order": "antiferromagnetic"}, "notes_on_the_results": {"notes": ["Within 1.5 eV of the Fermi level the density of states, per eV and atom and averaged over about 0.1 eV, is highest (2.10) at −1.30 eV. It stays above half of that from −1.88 to −0.98 eV, which reaches beyond those 1.5 eV. Within 1.5 eV of the Fermi level it is lowest (0.62) at +0.45 eV.", "The remaining notes are on the crystal's structure and ground state.", "In its magnetic order, a distortion strains the crystal by up to 1.0%, which is averaged out in the structure that is given."]}, "run_times": {"this_property": ["Our DFT code, r²SCAN single point with density of states (10 atoms, 648 k-points, 3,840-point k-mesh for the density of states, spin-polarised): 47 s on 16 vCPUs (AMD EPYC)."]}}